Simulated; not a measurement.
{"material": "P6₃/mmc VP(10-10) on Fdd2 Ba₃P₄(100)", "family": "metals on semiconductors and insulators", "design": {"substrate": "Ba3P4", "film": "VP", "fit": 1}, "method": "One abrupt interface between two stoichiometric slabs in vacuum, at 0 K, with the film strained to the substrate. Indices are on the axes of each space group's standard setting. Each crystal was relaxed beforehand in r²SCAN+rVV10 in VASP. The learned potential PET-MAD ranked its faces and endings, and with D3 chose the arrangement, and but for magnetic metals and some other magnets set the film's thinning and inner displacements and each slab's far face, which DFT holds as they are. r²SCAN+rVV10 in our DFT code (PAW, 480 eV, dipole correction) relaxed up to 6 Å on each side of the interface, and the same atoms of each slab alone, for up to three pairs of endings. The values are those of the pair with the highest work of separation less the cost of its two cuts, which is the potential's less what the bare slabs gain in DFT. Band edges are those of the unstrained bulk crystals in HSE06, plus any spin–orbit shift from r²SCAN in VASP, lined up by the atoms' potentials in each slab's middle, and followed to the interface along any field there.", "check_against_measurements": {"summary": "The barriers were compared with published measurements on 249 pairs, whatever face was measured and with a pair's two barriers related by its measured gap, and were 0.45 eV off for electrons and 0.53 for holes (root mean square), with the largest misses on wide gaps. Their differences between two substrates under one metal beat predicting none, though for electrons only narrowly without the gaps of over 5 eV, but those between two metals on one substrate didn't: they were 0.44 eV off against 0.38, though 70% of those measured at 0.2 eV or more had the right sign. The works were compared with those of 62 pairs, mostly from liquid drops on ceramics or glass and then raised by 28% (the median by which the solid metals' calculated surface energies exceed their liquids' measured surface tensions), and were 0.76 J/m² too high on average, most of all on nitrides, SiC and diamond, and their differences were worse than predicting none (1.04 against 0.54 J/m²). The dipole is unchecked. Where two metals' barriers were calculated to differ by 0.65 eV or more, the measured difference was typically a third of that, so a ranking of metals is the calculation's, and may not hold in real contacts. The 25 electron barriers that were calculated at 0.6 eV or less, with 1.5 eV or more for holes, were 0.5 eV too low on average. About a fifth of the library was added after this comparison: most of its magnets, ordered alloys and semimetals, every crystal of over 24 atoms, and those with Pr, Nd or a noble gas. Eleven electron barriers with those metals, seven of them Cr's, were then 0.77 eV off, or 0.43 without Cr on BN, which was 2.2 eV too low. Three more were stopped unfinished.", "properties": {"electron barrier": {"bar": "missed, with an error in a change of substrate of 0.63 eV, against a bar of 0.40 and 1.31 for predicting no change", "least_change_taken_as_resolved": "0.65 eV"}, "hole barrier": {"bar": "missed, with an error in a change of substrate of 0.80 eV, against a bar of 0.40 and 1.71 for predicting no change", "least_change_taken_as_resolved": "0.8 eV"}}, "failed": {"a barrier's change between two metals on one substrate": "an error of 0.44 eV, against a bar of 0.40 and 0.38 for predicting no change", "work of separation": "an error in a change of 1.04 J/m², against a bar of 0.45 and 0.54 for predicting no change"}}, "known_limit": "Against measurements of liquid metals on crystals with a gap, this method's works of separation did worse than predicting no change. They are those of ideal, clean faces, and can be many times the measured ones, above all on diamond, SiC and nitrides. Our DFT code often warns that a k-mesh, which is shifted off Γ, lacks the crystal's symmetry. For 107 bulk crystals with that warning, the HSE06 gaps were within 0.1 eV of VASP's. Its effect on the slabs is untested.", "warnings": ["Nothing tests how far the two crystals would react in time, or whether this interface could be grown. Other faces, endings or oxygen contents can give very different values."], "caution": "Some of these results are doubtful; see the notes after them.", "substrate": {"formula": "Ba3P4", "space_group": "Fdd2", "lattice_lengths_A": [14.824, 18.217, 6.184], "face": "(100)", "cells_in_the_ending": 1, "outer_planes_before_relaxing": "P, P at 1.1 Å, Ba₃ at 2.3 Å (the cut goes through a plane of P₂, and leaves it partly filled, with P)", "on_the_relaxed_bare_face": "each element's outermost atom lies at a depth of 0.0 Å for P and 1.9 Å for Ba", "hse06_gap_eV": 1.07, "r2scan_rvv10_gap_without_spin_orbit_coupling_eV": 0.64, "spin_orbit_coupling_included": true, "bare_ionisation_energy_eV": 4.17, "bare_electron_affinity_eV": 3.1}, "film": {"formula": "VP", "space_group": "P6_3/mmc", "lattice_lengths_A": [3.137, 3.137, 6.195], "face": "(10-10)", "cells_in_the_ending": 1, "outer_planes_before_relaxing": "P, V₂ at 0.9 Å, P at 1.8 Å, P at 2.7 Å", "on_the_relaxed_bare_face": "each element's outermost atom lies at a depth of 0.0 Å for P and 1.1 Å for V", "note": "The lattice lengths are the unstrained crystal's, and the bare levels the strained film's.", "bare_work_function_eV": 4.94}, "fit": "6 cells of VP(10-10) on 2 of Ba₃P₄(100), with [1-210] along [001], in 112.7 Å² and 204 atoms; the film is strained by −1.5% and −2.0% in the plane and +1.6% along its normal", "values": {"electron_barrier_eV": 0.22, "hole_barrier_eV": 0.85, "work_of_separation_J_per_m2": 1.47, "shortest_distance_across_A": 2.23, "interface_dipole_eV": 1.62}, "standard_errors": {"electron_barrier_eV": 0.2, "hole_barrier_eV": 0.2, "interface_dipole_eV": 0.2}, "definitions": {"electron_barrier_eV": "The substrate's conduction edge less the Fermi level.", "hole_barrier_eV": "The Fermi level less the substrate's valence edge.", "work_of_separation_J_per_m2": "The energy to part the interface into two relaxed slabs, with the film still strained.", "shortest_distance_across_A": "The shortest distance between an atom of the substrate and one of the film.", "interface_dipole_eV": "How far joining raises the film's levels against the substrate's, from where a common vacuum level puts them.", "standard_errors": "Rough allowances for tied endings, a field in a slab, charge in r²SCAN's bands or a semimetal's gap on the k-mesh. They aren't statistical, and leave out the method's own error."}, "search": ["the learned potential PET-MAD, with D3's dispersion, relaxed 32 placings, and has a work of separation of 1.57 J/m² for this one", "Ba₃P₄ ends, before relaxing and in one cell of its face, in P, P at 1.1 Å, Ba₃ at 2.3 Å (the cut goes through a plane of P₂, and leaves it partly filled, with P)", "VP ends, before relaxing and in one cell of its face, in P, V₂ at 0.9 Å, P at 1.8 Å, P at 2.7 Å"], "other_endings": [], "bonding": "shortest distance across 2.23 Å (P–P, the film's atom first); contacts within 1.17 times their covalent radii and 0.7 Å of both atoms' shortest: P–P 2.7 per nm² at 2.23–2.34 Å, V–P 9.8 per nm² at 2.36–2.67 Å, P–Ba 8.9 per nm² at 3.09–3.49 Å, V–Ba 0.9 per nm² at 3.44 Å", "structure": {"cell_A": [[6.184, 0.0, 0.0], [0.0, 18.217, 0.0], [0.0, 0.0, 50.4]], "symbols": "P P Ba Ba Ba P P P P Ba Ba Ba P P P P Ba Ba Ba P P P P Ba Ba Ba P P P P Ba Ba Ba P P P P Ba Ba Ba P P P P Ba Ba Ba P P P P Ba Ba Ba P P P P Ba Ba Ba P P P P Ba Ba Ba P P P P Ba Ba Ba P P P P Ba Ba Ba P P P V V P P V V P P V V P P V V P P V V P P V V P P V V P P V V P P V V P P V V P P V V P P V V P P V V P P V V P P V V P P V V P P V V P P V V P P V V P P V V P P V V P P V V P P V V P P V V P P V V P P V V P P V V P P V V P P V V P P V V P", "substrate_atoms": 84, "positions_from_the_learned_potential_A": [[4.9, 2.94, 7.12], [5.08, 4.74, 8.25], [5.09, 7.51, 9.35], [2.02, 3.93, 8.45], [4.99, 1.71, 9.81], [4.45, 4.7, 10.53], [1.82, 1.35, 10.66], [2.81, 6.13, 11.04], [3.12, 0.0, 11.86], [0.05, 5.98, 12.88], [0.0, 0.0, 12.97], [3.15, 3.08, 13.05], [6.15, 9.05, 14.12], [0.13, 3.16, 14.41], [4.77, 7.72, 15.24], [1.51, 4.5, 15.52], [1.6, 7.63, 16.6], [4.64, 4.55, 16.68], [1.6, 1.48, 16.75], [1.51, 4.61, 17.83], [4.77, 1.39, 18.11], [0.13, 5.95, 18.95], [6.15, 0.06, 19.23], [3.15, 6.03, 20.3], [3.1, 0.0, 20.38], [0.05, 3.08, 20.46], [3.05, 9.05, 21.54], [3.22, 3.16, 21.82], [1.68, 7.72, 22.65], [4.6, 4.5, 22.94], [4.62, 7.64, 24.04], [1.51, 4.57, 24.05], [4.81, 1.5, 24.13], [4.56, 4.61, 25.26], [1.75, 1.37, 25.42], [3.12, 5.92, 26.36], [3.23, 0.05, 26.47], [6.09, 6.12, 27.72], [0.3, 17.94, 27.7], [2.95, 2.96, 27.83], [0.05, 9.85, 29.21], [4.68, 4.09, 30.07], [1.81, 12.05, 7.12], [1.99, 13.85, 8.25], [2.0, 16.62, 9.35], [5.11, 13.04, 8.45], [1.9, 10.82, 9.81], [1.36, 13.8, 10.53], [4.91, 10.46, 10.66], [5.9, 15.24, 11.04], [0.03, 9.11, 11.86], [3.15, 15.08, 12.88], [3.1, 9.11, 12.97], [0.05, 12.19, 13.05], [3.05, 18.16, 14.12], [3.22, 12.27, 14.41], [1.68, 16.82, 15.24], [4.6, 13.61, 15.52], [4.69, 16.74, 16.6], [1.55, 13.66, 16.68], [4.69, 10.59, 16.75], [4.6, 13.72, 17.83], [1.68, 10.5, 18.11], [3.22, 15.06, 18.95], [3.05, 9.16, 19.23], [0.05, 15.14, 20.3], [0.0, 9.11, 20.38], [3.15, 12.19, 20.46], [6.15, 18.16, 21.54], [0.13, 12.27, 21.82], [4.77, 16.82, 22.65], [1.51, 13.61, 22.94], [1.67, 16.74, 23.9], [4.62, 13.71, 24.01], [1.52, 10.56, 24.26], [1.53, 13.74, 25.19], [4.61, 10.49, 25.66], [0.16, 15.17, 26.19], [6.0, 9.33, 26.97], [3.18, 14.95, 27.75], [3.03, 9.05, 28.14], [6.14, 12.42, 27.65], [3.59, 17.86, 28.66], [1.3, 16.01, 30.06], [1.44, 10.03, 43.28], [6.08, 11.46, 42.17], [6.08, 8.61, 42.17], [1.44, 7.0, 41.43], [6.08, 10.03, 40.39], [1.44, 11.57, 39.52], [1.44, 8.5, 39.52], [2.99, 7.0, 38.59], [1.44, 10.03, 37.72], [6.08, 11.55, 36.78], [6.08, 8.52, 36.78], [1.44, 7.0, 35.84], [6.08, 10.04, 34.96], [1.43, 11.54, 34.02], [1.44, 8.52, 34.03], [3.0, 6.96, 33.2], [1.44, 10.03, 32.14], [6.05, 11.55, 31.19], [6.11, 8.48, 31.18], [1.56, 6.92, 30.29], [1.44, 3.96, 43.28], [6.08, 5.39, 42.17], [6.08, 2.53, 42.17], [1.44, 0.93, 41.43], [6.08, 3.96, 40.39], [1.44, 5.5, 39.52], [1.44, 2.42, 39.52], [2.99, 0.93, 38.59], [1.44, 3.96, 37.72], [6.08, 5.48, 36.78], [6.08, 2.44, 36.78], [1.44, 0.93, 35.84], [6.09, 3.95, 34.98], [1.43, 5.46, 34.04], [1.45, 2.45, 34.02], [2.99, 0.91, 33.07], [1.45, 3.97, 32.16], [6.07, 5.54, 31.38], [6.02, 2.47, 31.33], [1.45, 1.2, 30.23], [1.44, 16.11, 43.28], [6.08, 17.53, 42.17], [6.08, 14.68, 42.17], [1.44, 13.07, 41.43], [6.08, 16.11, 40.39], [1.44, 17.64, 39.52], [1.44, 14.57, 39.52], [2.99, 13.07, 38.59], [1.44, 16.11, 37.72], [6.08, 17.63, 36.78], [6.08, 14.59, 36.78], [1.44, 13.07, 35.84], [6.07, 16.11, 34.97], [1.43, 17.65, 34.04], [1.42, 14.58, 34.05], [2.98, 13.08, 33.16], [1.4, 16.1, 32.34], [6.16, 17.67, 31.32], [6.07, 14.53, 31.3], [1.56, 13.0, 30.2], [4.53, 10.03, 43.28], [2.99, 11.46, 42.17], [2.99, 8.61, 42.17], [4.53, 7.0, 41.43], [2.99, 10.03, 40.39], [4.53, 11.57, 39.52], [4.53, 8.5, 39.52], [6.08, 7.0, 38.59], [4.54, 10.03, 37.72], [2.99, 11.55, 36.78], [2.99, 8.52, 36.78], [4.54, 7.0, 35.84], [2.99, 10.04, 34.96], [4.54, 11.54, 34.02], [4.54, 8.53, 34.05], [6.08, 7.02, 33.11], [4.55, 10.02, 32.15], [3.0, 11.61, 31.47], [2.99, 8.42, 31.53], [4.44, 7.07, 30.23], [4.53, 3.96, 43.28], [2.99, 5.39, 42.17], [2.99, 2.53, 42.17], [4.53, 0.93, 41.43], [2.99, 3.96, 40.39], [4.53, 5.5, 39.52], [4.53, 2.42, 39.52], [6.08, 0.93, 38.59], [4.54, 3.96, 37.72], [2.99, 5.48, 36.78], [2.99, 2.44, 36.78], [4.54, 0.93, 35.84], [2.99, 3.96, 34.97], [4.56, 5.49, 34.08], [4.53, 2.42, 34.05], [6.08, 0.93, 33.09], [4.58, 3.98, 32.38], [3.06, 5.48, 31.39], [3.09, 2.47, 31.39], [4.5, 0.85, 30.27], [4.53, 16.11, 43.28], [2.99, 17.53, 42.17], [2.99, 14.68, 42.17], [4.53, 13.07, 41.43], [2.99, 16.11, 40.39], [4.53, 17.64, 39.52], [4.53, 14.57, 39.52], [6.08, 13.07, 38.59], [4.54, 16.11, 37.72], [2.99, 17.63, 36.78], [2.99, 14.59, 36.78], [4.54, 13.07, 35.84], [2.99, 16.11, 34.96], [4.53, 17.61, 34.01], [4.55, 14.61, 34.0], [6.09, 13.05, 33.06], [4.52, 16.13, 32.09], [2.85, 17.63, 31.19], [2.9, 14.57, 31.39], [4.44, 13.11, 30.23]], "relaxed_positions_A": [[4.9, 2.94, 7.12], [5.08, 4.74, 8.25], [5.09, 7.51, 9.35], [2.02, 3.93, 8.45], [4.99, 1.71, 9.81], [4.45, 4.7, 10.53], [1.82, 1.35, 10.66], [2.81, 6.13, 11.04], [3.12, 0.0, 11.86], [0.05, 5.98, 12.88], [0.0, 0.0, 12.97], [3.15, 3.08, 13.05], [6.15, 9.05, 14.12], [0.13, 3.16, 14.41], [4.77, 7.72, 15.24], [1.51, 4.5, 15.52], [1.6, 7.63, 16.6], [4.64, 4.55, 16.68], [1.6, 1.48, 16.75], [1.51, 4.61, 17.83], [4.77, 1.39, 18.11], [0.13, 5.95, 18.95], [6.15, 0.06, 19.23], [3.15, 6.03, 20.3], [3.1, 0.0, 20.38], [0.05, 3.08, 20.46], [3.05, 9.05, 21.54], [3.22, 3.16, 21.82], [1.68, 7.72, 22.65], [4.6, 4.5, 22.94], [4.62, 7.63, 24.08], [1.53, 4.55, 24.08], [4.78, 1.5, 24.15], [4.57, 4.61, 25.28], [1.74, 1.37, 25.42], [3.12, 5.9, 26.4], [3.21, 0.03, 26.46], [6.08, 6.14, 27.75], [0.28, 17.96, 27.74], [2.95, 2.95, 27.85], [-0.26, 9.82, 29.2], [4.7, 4.08, 30.08], [1.81, 12.05, 7.12], [1.99, 13.85, 8.25], [2.0, 16.62, 9.35], [5.11, 13.04, 8.45], [1.9, 10.82, 9.81], [1.36, 13.8, 10.53], [4.91, 10.46, 10.66], [5.9, 15.24, 11.04], [0.03, 9.11, 11.86], [3.15, 15.08, 12.88], [3.1, 9.11, 12.97], [0.05, 12.19, 13.05], [3.05, 18.16, 14.12], [3.22, 12.27, 14.41], [1.68, 16.82, 15.24], [4.6, 13.61, 15.52], [4.69, 16.74, 16.6], [1.55, 13.66, 16.68], [4.69, 10.59, 16.75], [4.6, 13.72, 17.83], [1.68, 10.5, 18.11], [3.22, 15.06, 18.95], [3.05, 9.16, 19.23], [0.05, 15.14, 20.3], [0.0, 9.11, 20.38], [3.15, 12.19, 20.46], [6.15, 18.16, 21.54], [0.13, 12.27, 21.82], [4.77, 16.82, 22.65], [1.51, 13.61, 22.94], [1.65, 16.74, 23.92], [4.63, 13.71, 24.02], [1.52, 10.56, 24.27], [1.52, 13.74, 25.21], [4.62, 10.45, 25.63], [0.15, 15.16, 26.21], [6.07, 9.34, 26.92], [3.14, 14.94, 27.77], [2.97, 9.05, 28.15], [6.03, 12.41, 27.68], [3.57, 17.86, 28.69], [1.33, 16.06, 30.08], [1.44, 10.05, 43.35], [6.08, 11.48, 42.25], [6.08, 8.62, 42.25], [1.44, 7.01, 41.51], [6.09, 10.05, 40.47], [1.45, 11.59, 39.6], [1.45, 8.51, 39.6], [2.99, 7.02, 38.67], [1.45, 10.05, 37.79], [6.09, 11.57, 36.86], [6.08, 8.53, 36.86], [1.45, 7.02, 35.92], [6.09, 10.06, 35.02], [1.44, 11.56, 34.07], [1.45, 8.55, 34.09], [3.01, 6.99, 33.23], [1.47, 10.04, 32.21], [6.1, 11.55, 31.23], [6.14, 8.53, 31.16], [1.54, 6.95, 30.33], [1.44, 3.98, 43.35], [6.08, 5.4, 42.25], [6.08, 2.55, 42.25], [1.44, 0.94, 41.51], [6.09, 3.98, 40.47], [1.45, 5.51, 39.6], [1.45, 2.44, 39.6], [2.99, 0.94, 38.67], [1.45, 3.98, 37.79], [6.09, 5.5, 36.86], [6.08, 2.46, 36.86], [1.45, 0.94, 35.92], [6.09, 3.97, 35.04], [1.43, 5.48, 34.09], [1.45, 2.47, 34.08], [2.99, 0.93, 33.12], [1.46, 3.99, 32.24], [6.09, 5.55, 31.41], [6.05, 2.5, 31.34], [1.47, 1.19, 30.27], [1.44, 16.12, 43.35], [6.08, 17.55, 42.25], [6.08, 14.7, 42.25], [1.44, 13.09, 41.51], [6.09, 16.12, 40.47], [1.45, 17.66, 39.6], [1.45, 14.59, 39.6], [2.99, 13.09, 38.67], [1.45, 16.12, 37.79], [6.09, 17.64, 36.86], [6.08, 14.61, 36.86], [1.45, 13.09, 35.92], [6.08, 16.13, 35.03], [1.43, 17.66, 34.09], [1.43, 14.59, 34.08], [2.99, 13.09, 33.17], [1.41, 16.12, 32.38], [6.15, 17.68, 31.36], [6.09, 14.57, 31.35], [1.57, 12.97, 30.19], [4.54, 10.05, 43.35], [2.99, 11.48, 42.25], [2.99, 8.62, 42.25], [4.54, 7.01, 41.51], [2.99, 10.05, 40.47], [4.54, 11.59, 39.6], [4.54, 8.51, 39.6], [6.08, 7.02, 38.67], [4.54, 10.05, 37.79], [2.99, 11.57, 36.86], [2.99, 8.53, 36.86], [4.54, 7.02, 35.92], [3.0, 10.06, 35.03], [4.55, 11.56, 34.06], [4.55, 8.55, 34.1], [6.08, 7.04, 33.16], [4.56, 10.04, 32.19], [3.02, 11.62, 31.46], [3.0, 8.43, 31.54], [4.47, 7.09, 30.27], [4.54, 3.98, 43.35], [2.99, 5.4, 42.25], [2.99, 2.55, 42.25], [4.54, 0.94, 41.51], [2.99, 3.98, 40.47], [4.54, 5.51, 39.6], [4.54, 2.44, 39.6], [6.08, 0.94, 38.67], [4.54, 3.98, 37.79], [2.99, 5.5, 36.86], [2.99, 2.46, 36.86], [4.54, 0.94, 35.92], [2.99, 3.97, 35.04], [4.57, 5.5, 34.11], [4.54, 2.45, 34.1], [6.08, 0.95, 33.14], [4.58, 3.99, 32.41], [3.07, 5.47, 31.41], [3.08, 2.49, 31.41], [4.53, 0.88, 30.28], [4.54, 16.12, 43.35], [2.99, 17.55, 42.25], [2.99, 14.7, 42.25], [4.54, 13.09, 41.51], [2.99, 16.12, 40.47], [4.54, 17.66, 39.6], [4.54, 14.59, 39.6], [6.08, 13.09, 38.67], [4.54, 16.12, 37.79], [2.99, 17.64, 36.86], [2.99, 14.61, 36.86], [4.54, 13.09, 35.92], [2.99, 16.13, 35.03], [4.54, 17.63, 34.07], [4.55, 14.62, 34.05], [6.09, 13.06, 33.1], [4.53, 16.14, 32.18], [2.88, 17.65, 31.24], [2.91, 14.62, 31.4], [4.48, 13.15, 30.3]], "largest_force_eV_per_A": 0.037}, "notes_on_the_results": {"warnings": ["Alone, the slab of Ba₃P₄ has states deep in its gap, as a face that isn't fully reconstructed does. Its bare levels, the dipole and the work may therefore be far from a real surface's, and so may the line-up where the crystals hardly bond.", "The Fermi level has reached r²SCAN's own conduction band, whose carriers hold it back, so the barriers are less sure. The edges are read just behind the relaxed atoms.", "The joined cell has rearranged, moving an atom of P in Ba₃P₄ by 3.6 Å, and another search could end elsewhere.", "The crystals have begun to react or mix, and the values include that. These atoms have lost at least half of their shortest bonds to their own crystal, and are bonded to the other: 3 P of Ba₃P₄ (from P to P).", "Alone, the slab of Ba₃P₄ has rearranged, moving an atom of P by 4.3 Å, much as in the joined cell. Its bare levels are that slab's, and the work is measured against it."]}, "run_times": ["structure search with the learned potential PET-MAD and D3 (204 atoms): 441 s on 16 vCPUs (AMD EPYC).", "r²SCAN+rVV10 potentials and edges of a bulk crystal in our DFT code (14 atoms): 18 s on 16 vCPUs (Intel Xeon).", "HSE06 band edges of a bulk crystal in our DFT code (14 atoms): 19 s on 16 vCPUs (AMD EPYC).", "r²SCAN+rVV10 relaxation of a slab in our DFT code, 3 runs (84 to 204 atoms): 208 to 2,352 s each on 16 vCPUs (Intel Xeon).", "r²SCAN+rVV10 single point of a slab in our DFT code (204 atoms): 251 s on 60 vCPUs (Intel Xeon).", "r²SCAN+rVV10 single point of a slab in our DFT code, 2 runs (84 to 120 atoms): 118 to 197 s each on 16 vCPUs (Intel Xeon)."]}